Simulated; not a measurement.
{"property": "cleavage", "host": "SiO2", "host_structure": "rutile-type", "plane": "(1 1 0)", "series": ["The cleavage of rutile-type SiO2", "The cleavage of rutile-type crystals on (1 1 0)"], "definition": "The work of separation is the energy to part the crystal at a cut, per unit area, and so is the sum of the two new faces' energies. The rigid one moves the two sides apart with no atom relaxed, and the traction is its slope with the opening. The cut is the one with the lowest relaxed work that was found in the plane's own cell, and the lowest work also counts any wider cell that was searched. Griffith's toughness is the stress intensity at which a sharp mode-I crack on this plane releases the lowest work, by anisotropic elasticity in plane strain. It is given as a range over the directions of the crack's front. It leaves out lattice trapping and plastic flow, so a ductile metal's real toughness is far higher. The z axis is the plane's normal, so a slab's upper face is (1 1 0).", "method": "r²SCAN in VASP 6.6.1 (a patched build), on 36 atoms that are 17.8 Å thick, in a cell of 2.67 × 5.92 Å, with about 12.5 Å of vacuum once they're apart. The learned potential PET-MAD ranked 20 cuts of the plane's own cell, and searched the lowest for other forms, in 70 relaxations from shakes and bursts of heat. It searched 3 doubled cells likewise, for reconstructions and stepped cuts, in 3426 more. r²SCAN then relaxed the starts that are listed, and every value and structure here is DFT's. No atom was added or removed, and a reconstruction of a longer period would be missed. Forms in which N or O pairs as in a molecule were left out, where there was any other. Proposed forms in which a layer peels off were left out, since in a metastable crystal they begin another phase. So were clean faces on which the search's heat or hard shakes had put an atom on another element's site, or sunk one metal below another, which takes diffusion. The slab's middle, with 10 of its atoms, was held as in the crystal. The rest was relaxed on 12 k-points, and the energy is on 32 k-points, with Gaussian smearing of 0.07 eV and, where its faces differ, a dipole correction. A relaxation had that only if the slab has a gap and its two vacuum levels differ by over 1 eV. The closed cell has the same points in the plane, and its cut was opened by lengthening its third vector. All values are from plane waves to 600 eV and the PAW datasets Si and O_GW_new. Stresses were corrected for the basis's Pulay stress. Moments, parallel on each face, were tried on the atoms that lose bonds, in the rigid cut and in any low slab with a gap under 0.6 eV. A magnetic state is given if it's over 4 meV lower, so where moments are just setting in, a traction can be too high by a few per cent of the peak. PBEsol and r²SCAN+rVV10 repeated the key energies, and the traction at r²SCAN's peak, as single points on its structures, strained to their own lattices, but for r²SCAN+rVV10, which is on r²SCAN's. HSE06 repeated the relaxed work on the unstrained structures and 16 k-points, with r²SCAN's change to the finer mesh added. The other functionals had the starting moments of r²SCAN's magnetic states, and tried no others. Bader's charges are from critic2. Neighbours are listed out to 2.15 Å, or to 1.22 times the nearest one's distance if that is more, and gaps are those on the k-mesh. There is no spin–orbit coupling, zero-point motion or temperature.", "known_errors": "On the cases calculated so far, the main method missed its check against published measurements, most of them taken from abstracts or at second hand: Griffith's toughness was off by 31% (0.18 MPa√m) at the median of 37 measured planes of brittle crystals, and too low in 25, and the order was right in 92% of the pairs whose measurements differ by over 30%. The plane of lowest toughness was one that is seen to cleave most readily in 36 of 47 crystals. In a sample of planes, a finer k-mesh or a thicker slab moved the work by under 1%, but by 3% where a face reconstructs deeply. Single points in a second code, our DFT code, on the same structures gave most works within 2%, and all within about 4%. With dispersion a slab still attracts its images: twice the vacuum raised such functionals' works by up to 0.013 J/m², which is 3% of a layered crystal's. A harder search of the wider cells was then added wherever a wider form competes, except in metallic elements, but such a plane may have a still lower one. The traction is that of the cut of the lowest rigid work, and on the learned potential another cut's peak is over 10% lower in 4% of planes.", "doubts": ["Some of these results are doubtful; see the notes after them."], "rigid_work_of_separation_J_per_m2": {"r2SCAN": 5.15, "PBEsol": 4.82, "r2SCAN+rVV10": 5.7}, "relaxed_work_of_separation_J_per_m2": {"r2SCAN": 2.84, "PBEsol": 2.73, "r2SCAN+rVV10": 3.42, "HSE06": 2.6}, "relaxed_work_of_separation_in_a_wider_cell_J_per_m2": {"r2SCAN": 1.644, "PBEsol": 1.754, "r2SCAN+rVV10": 2.29, "HSE06": 1.337}, "agreement_on_the_lowest_work": "The methods span 0.953 J/m², or 54% of their mean size.", "peak_traction_GPa": {"r2SCAN": 40.8, "PBEsol": 38.8, "r2SCAN+rVV10": 42.6}, "agreement_on_the_traction": "The methods span 3.8 GPa, or 9% of their mean size.", "opening_at_the_peak_r2SCAN_ang": 0.45, "cut": {"bonds_broken_in_the_cell": "2 Si–O of 1.81 Å", "outermost_atoms": "1 O on both faces", "gap_between_its_atomic_planes_ang": 0.67, "bonds_broken_per_nm2": 12.7, "rigid_work_per_broken_bond_r2SCAN_eV": 2.54}, "perfect_crystal_r2SCAN": {"space_group": "P4_2/mnm (136)", "conventional_cell_to_which_the_indices_refer": {"a_ang": 4.186, "c_ang": 2.67}, "gap_eV": 6.51, "atoms": [{"element": "O", "neighbours_ang": "2 Si at 1.760, 1 Si at 1.813", "bader_charge_e": -1.64}, {"element": "Si", "neighbours_ang": "4 O at 1.760, 2 O at 1.813", "bader_charge_e": 3.27}]}, "rigid_opening_r2SCAN": {"columns": ["opening_ang", "energy_J_per_m2", "traction_GPa", "gap_eV"], "rows": ["0 | 0.0 | 0.03 | 6.5", "0.15 | 0.247 | 28.8 | 6.34", "0.3 | 0.772 | 39.2 | 6.02", "0.45 | 1.378 | 40.8 | 5.59", "0.6 | 1.972 | 38.1 | 5.15", "0.8 | 2.676 | 32.2 | 4.47", "1.05 | 3.376 | 24.1 | 3.75", "1.4 | 4.055 | 15.2 | 3.07", "1.9 | 4.6 | 7.58 | 2.55", "2.6 | 4.932 | 2.82 | 2.28", "3.6 | 5.088 | 0.84 | 2.18", "apart | 5.155 | – | 2.13"]}, "starts_on_the_coarser_mesh_r2SCAN": [{"start": "the rigid cut", "work_J_per_m2": 2.84, "ended": "as the one given"}, {"start": "a shake of the best", "work_J_per_m2": 2.84}, {"start": "the potential's lowest", "cells": 2, "cut": "another, which is stepped", "work_J_per_m2": 1.64, "ended": "as the one given"}, {"start": "the potential's lowest", "cells": 2, "cut": "another, which is stepped", "work_J_per_m2": 2.55}, {"start": "a shake of the best", "cells": 2, "cut": "another, which is stepped", "work_J_per_m2": 1.64}], "relaxed_slab_r2SCAN": {"slab_gap_eV": 4.78, "ionisation_energy_of_the_highest_filled_level_which_may_be_a_surface_state_eV": 8.21, "outermost_atoms_of_either_face": [{"element": "O", "depth_ang": 0.0, "moved_outwards_ang": 0.04, "moved_sideways_ang": 0.0, "neighbours_ang": "2 Si at 1.664", "bader_charge_e": -1.59}, {"element": "Si", "depth_ang": 0.99, "moved_outwards_ang": 0.2, "moved_sideways_ang": 0.0, "neighbours_ang": "2 O at 1.664, 4 O at 1.873", "bader_charge_e": 3.25}, {"element": "O", "depth_ang": 1.07, "moved_outwards_ang": 0.12, "moved_sideways_ang": 0.06, "neighbours_ang": "2 Si at 1.745, 1 Si at 1.870", "bader_charge_e": -1.62}, {"element": "Si", "depth_ang": 1.34, "moved_outwards_ang": -0.15, "moved_sideways_ang": 0.0, "neighbours_ang": "1 O at 1.688, 4 O at 1.745", "bader_charge_e": 3.23}, {"element": "O", "depth_ang": 2.31, "moved_outwards_ang": 0.02, "moved_sideways_ang": 0.0, "neighbours_ang": "1 Si at 1.765, 2 Si at 1.876", "bader_charge_e": -1.63}], "structure": {"cell_ang": [[2.67, 0.0, 0.0], [0.0, 5.92, 0.0], [0.0, 0.0, 29.6]], "atoms_ang": ["O 0.000 0.000 6.209", "Si 0.000 2.960 7.544", "Si -1.335 0.000 7.202", "O -1.335 1.868 7.275", "O -1.335 -1.868 7.275", "O 0.000 0.000 8.520", "O 0.000 2.960 9.232", "Si 0.000 5.920 10.285", "Si -1.335 2.960 10.408", "O -1.335 4.758 10.349", "O -1.335 1.162 10.349", "O 0.000 2.960 11.517", "O 0.000 5.920 12.161", "Si 0.000 8.880 13.317", "Si -1.335 5.920 13.317", "O -1.335 7.733 13.317", "O -1.335 4.107 13.317", "O 0.000 5.920 14.465", "O 0.000 8.880 15.130", "Si 0.000 11.840 16.277", "Si -1.335 8.880 16.277", "O -1.335 10.693 16.277", "O -1.335 7.067 16.277", "O 0.000 8.880 17.433", "O 0.000 11.840 18.078", "Si 0.000 14.800 19.310", "Si -1.335 11.840 19.187", "O -1.335 13.638 19.246", "O -1.335 10.042 19.246", "O 0.000 11.840 20.363", "O 0.000 14.800 21.074", "Si 0.000 17.760 22.051", "Si -1.335 14.800 22.393", "O -1.335 16.668 22.320", "O -1.335 12.932 22.320", "O 0.000 14.800 23.386"]}}, "slab_in_the_wider_cell_r2SCAN": {"cell": "5.34 × 6.49 Å at 66°", "sort": "a stepped cut, which shares the atoms otherwise between the sides", "slab_gap_eV": 6.16, "ionisation_energy_of_the_highest_filled_level_which_may_be_a_surface_state_eV": 7.46, "outermost_atoms_of_either_face": [{"element": "O", "depth_ang": 0.0, "neighbours_ang": "2 Si at 1.612", "bader_charge_e": -1.61}, {"element": "Si", "depth_ang": 0.85, "neighbours_ang": "1 O at 1.586, 2 O at 1.612, 1 O at 1.717", "bader_charge_e": 3.23}, {"element": "O", "depth_ang": 1.53, "neighbours_ang": "1 Si at 1.586, 1 Si at 1.721", "bader_charge_e": -1.61}, {"element": "O", "depth_ang": 2.11, "neighbours_ang": "1 Si at 1.717, 2 Si at 1.816", "bader_charge_e": -1.64}], "structure": {"cell_ang": [[5.339, 0.0, 0.0], [2.67, 5.92, 0.0], [0.0, 0.0, 31.4]], "atoms_ang": ["O 0.000 -0.295 8.596", "O 2.669 -0.295 8.596", "O -1.335 -2.037 7.063", "O 2.669 3.028 9.173", "Si 0.000 5.871 10.299", "Si -2.670 -1.726 7.912", "O -1.335 4.710 10.490", "O -4.005 -2.037 7.063", "Si 2.669 5.871 10.299", "Si 0.000 -1.726 7.912", "O 1.334 4.710 10.490", "O 1.334 1.127 10.256", "O 0.000 2.865 11.507", "O 2.669 2.865 11.507", "O 0.000 3.028 9.173", "O 2.669 5.961 12.160", "Si 0.000 8.875 13.335", "Si -1.335 2.917 10.399", "O -1.335 7.738 13.345", "O -1.335 1.127 10.256", "Si 2.669 8.875 13.335", "Si 1.334 2.917 10.399", "O 1.334 7.738 13.345", "O 1.334 4.104 13.292", "O 0.000 5.916 14.463", "O 2.669 5.916 14.463", "O 0.000 5.961 12.160", "O 2.669 8.887 15.132", "Si 0.000 11.847 16.279", "Si -1.335 5.930 13.303", "O -1.335 10.699 16.279", "O -1.335 4.104 13.292", "Si 2.669 11.847 16.279", "Si 1.334 5.930 13.303", "O 1.334 10.699 16.279", "O 1.334 7.074 16.279", "O 0.000 8.887 17.427", "O 2.669 8.887 17.427", "O 0.000 8.887 15.132", "O 2.669 11.857 18.096", "Si 0.000 14.818 19.223", "Si -1.335 8.887 16.279", "O -1.335 13.669 19.266", "O -1.335 7.074 16.279", "Si 2.669 14.818 19.223", "Si 1.334 8.887 16.279", "O 1.334 13.669 19.266", "O 1.334 10.035 19.213", "O 0.000 11.812 20.398", "O 2.669 11.812 20.398", "O 0.000 11.857 18.096", "O 2.669 14.909 21.051", "Si 0.000 17.822 22.259", "Si -1.335 11.844 19.255", "O -1.335 16.647 22.302", "O -1.335 10.035 19.213", "Si 2.669 17.822 22.259", "Si 1.334 11.844 19.255", "O 1.334 16.647 22.302", "O 1.334 13.064 22.069", "O 0.000 14.745 23.385", "O 2.669 14.745 23.385", "O 0.000 14.909 21.051", "O 2.669 18.069 23.962", "Si 0.000 19.500 24.647", "Si -1.335 14.856 22.159", "O 0.000 18.069 23.962", "O -1.335 13.064 22.069", "Si 2.669 19.500 24.647", "Si 1.334 14.856 22.159", "O 1.334 19.811 25.495", "O 1.334 13.891 25.495"]}}, "notes_on_the_results": {"doubts": ["The narrow slab's relaxation reaches its held middle, whose bonds changed by up to 0.7% and whose forces reach 0.6 eV/Å. So a thicker slab may give a lower work."]}, "run_times": ["r²SCAN relaxation of the crystal, in VASP (6 atoms): 101 s on 16 vCPUs (AMD EPYC).", "a search of cuts and their faces on the learned potential PET-MAD (36 atoms): 218 s on 16 vCPUs (AMD EPYC).", "r²SCAN relaxation of a slab, in VASP, 5 runs (36 to 72 atoms): 270 to 5,687 s each on 32 vCPUs (AMD EPYC, Intel Xeon).", "r²SCAN relaxation of a slab, from a shake, in VASP, 2 runs (36 to 72 atoms): 1,876 to 3,094 s each on 32 vCPUs (AMD EPYC).", "r²SCAN single point of the closed cell, in VASP, 2 runs (36 atoms): 70 to 87 s each on 32 vCPUs (AMD EPYC).", "r²SCAN single point of a slab, in VASP, 7 runs (36 to 72 atoms): 96 to 573 s each on 32 vCPUs (AMD EPYC, Intel Xeon).", "r²SCAN single point of a partly opened cut, in VASP, 10 runs (36 atoms): 79 to 155 s each on 32 vCPUs (AMD EPYC).", "PBEsol relaxation of the crystal, in VASP (6 atoms): 21 s on 16 vCPUs (AMD EPYC).", "PBEsol single point of the closed cell, in VASP (36 atoms): 58 s on 32 vCPUs (AMD EPYC).", "PBEsol single point of a slab, in VASP, 4 runs (36 to 72 atoms): 125 to 461 s each on 32 vCPUs (AMD EPYC).", "PBEsol single point of a partly opened cut, in VASP (36 atoms): 72 s on 32 vCPUs (AMD EPYC).", "r²SCAN+rVV10 single point of the closed cell, in VASP (36 atoms): 137 s on 32 vCPUs (AMD EPYC).", "r²SCAN+rVV10 single point of a slab, in VASP, 4 runs (36 to 72 atoms): 191 to 457 s each on 32 vCPUs (AMD EPYC, Intel Xeon).", "r²SCAN+rVV10 single point of a partly opened cut, in VASP (36 atoms): 162 s on 32 vCPUs (AMD EPYC).", "HSE06 single point of the closed cell, in VASP (36 atoms): 1,419 s on 32 vCPUs (AMD EPYC).", "HSE06 single point of a slab, in VASP, 3 runs (36 to 72 atoms): 2,414 to 6,438 s each on 32 vCPUs (AMD EPYC, Intel Xeon).", "a search of faces in a wider cell on the learned potential PET-MAD, 6 runs (72 atoms): 1,335 to 5,806 s each on 16 vCPUs (AMD EPYC, Intel Xeon).", "r²SCAN phonons and stiffness of the unstrained crystal, in VASP (24 atoms): 247 s on 32 vCPUs (AMD EPYC)."]}